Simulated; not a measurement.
{"material": "Pnma ZrPtGe(001) on P6₃mc InN(10-10)", "family": "metals on semiconductors and insulators", "design": {"substrate": "InN", "film": "ZrPtGe", "fit": 1}, "method": "One abrupt interface between two stoichiometric slabs in vacuum, at 0 K, with the film strained to the substrate. Indices are on the axes of each space group's standard setting. Each crystal was relaxed beforehand in r²SCAN+rVV10 in VASP. The learned potential PET-MAD ranked its faces and endings, and with D3 chose the arrangement, and but for magnetic metals and some other magnets set the film's thinning and inner displacements and each slab's far face, which DFT holds as they are. r²SCAN+rVV10 in our DFT code (PAW, 480 eV, dipole correction) relaxed up to 6 Å on each side of the interface, and the same atoms of each slab alone, for up to three pairs of endings. The values are those of the pair with the highest work of separation less the cost of its two cuts, which is the potential's less what the bare slabs gain in DFT. Band edges are those of the unstrained bulk crystals in HSE06, plus any spin–orbit shift from r²SCAN in VASP, lined up by the atoms' potentials in each slab's middle, and followed to the interface along any field there.", "check_against_measurements": {"summary": "The barriers were compared with published measurements on 249 pairs, whatever face was measured and with a pair's two barriers related by its measured gap, and were 0.45 eV off for electrons and 0.53 for holes (root mean square), with the largest misses on wide gaps. Their differences between two substrates under one metal beat predicting none, though for electrons only narrowly without the gaps of over 5 eV, but those between two metals on one substrate didn't: they were 0.44 eV off against 0.38, though 70% of those measured at 0.2 eV or more had the right sign. The works were compared with those of 62 pairs, mostly from liquid drops on ceramics or glass and then raised by 28% (the median by which the solid metals' calculated surface energies exceed their liquids' measured surface tensions), and were 0.76 J/m² too high on average, most of all on nitrides, SiC and diamond, and their differences were worse than predicting none (1.04 against 0.54 J/m²). The dipole is unchecked. Where two metals' barriers were calculated to differ by 0.65 eV or more, the measured difference was typically a third of that, so a ranking of metals is the calculation's, and may not hold in real contacts. The 25 electron barriers that were calculated at 0.6 eV or less, with 1.5 eV or more for holes, were 0.5 eV too low on average. About a fifth of the library was added after this comparison: most of its magnets, ordered alloys and semimetals, every crystal of over 24 atoms, and those with Pr, Nd or a noble gas. Eleven electron barriers with those metals, seven of them Cr's, were then 0.77 eV off, or 0.43 without Cr on BN, which was 2.2 eV too low. Three more were stopped unfinished.", "properties": {"electron barrier": {"bar": "missed, with an error in a change of substrate of 0.63 eV, against a bar of 0.40 and 1.31 for predicting no change", "least_change_taken_as_resolved": "0.65 eV"}, "hole barrier": {"bar": "missed, with an error in a change of substrate of 0.80 eV, against a bar of 0.40 and 1.71 for predicting no change", "least_change_taken_as_resolved": "0.8 eV"}}, "failed": {"a barrier's change between two metals on one substrate": "an error of 0.44 eV, against a bar of 0.40 and 0.38 for predicting no change", "work of separation": "an error in a change of 1.04 J/m², against a bar of 0.45 and 0.54 for predicting no change"}}, "known_limit": "Against measurements of liquid metals on crystals with a gap, this method's works of separation did worse than predicting no change. They are those of ideal, clean faces, and can be many times the measured ones, above all on diamond, SiC and nitrides.", "warnings": ["Nothing tests how far the two crystals would react in time, or whether this interface could be grown. Other faces, endings or oxygen contents can give very different values."], "caution": "Some of these results are doubtful; see the notes after them.", "substrate": {"formula": "InN", "space_group": "P6_3mc", "lattice_lengths_A": [3.54, 3.54, 5.723], "face": "(10-10)", "cells_in_the_ending": 1, "outer_planes_before_relaxing": "InN, InN at 1.0 Å", "on_the_relaxed_bare_face": "each element's outermost atom lies at a depth of 0.0 Å for N and 0.3 Å for In", "hse06_gap_eV": 0.68, "r2scan_rvv10_gap_without_spin_orbit_coupling_eV": 0.04, "spin_orbit_coupling_included": true, "bare_ionisation_energy_eV": 5.89, "bare_electron_affinity_eV": 5.21}, "film": {"formula": "ZrPtGe", "space_group": "Pnma", "lattice_lengths_A": [6.677, 3.977, 7.685], "face": "(001)", "cells_in_the_ending": 1, "outer_planes_before_relaxing": "Pt, Ge at 0.4 Å, Zr at 0.9 Å, Zr at 1.9 Å", "on_the_relaxed_bare_face": "each element's outermost atom lies at a depth of 0.0 Å for Ge, 0.0 Å for Pt and 0.7 Å for Zr", "note": "The lattice lengths are the unstrained crystal's, and the bare levels the strained film's.", "bare_work_function_eV": 4.53}, "fit": "3 cells of ZrPtGe(001) on 4 of InN(10-10), with [100] along [1-21-3], in 81.0 Å² and 182 atoms; the film is strained by +3.9% and −2.1% in the plane and −0.5% along its normal", "values": {"electron_barrier_eV": -0.69, "hole_barrier_eV": 1.37, "work_of_separation_J_per_m2": 2.16, "shortest_distance_across_A": 1.97, "interface_dipole_eV": 0.01}, "standard_errors": {"electron_barrier_eV": 0.69, "hole_barrier_eV": 0.69, "interface_dipole_eV": 0.69}, "definitions": {"electron_barrier_eV": "The substrate's conduction edge less the Fermi level.", "hole_barrier_eV": "The Fermi level less the substrate's valence edge.", "work_of_separation_J_per_m2": "The energy to part the interface into two relaxed slabs, with the film still strained.", "shortest_distance_across_A": "The shortest distance between an atom of the substrate and one of the film.", "interface_dipole_eV": "How far joining raises the film's levels against the substrate's, from where a common vacuum level puts them.", "standard_errors": "Rough allowances for tied endings, a field in a slab, charge in r²SCAN's bands or a semimetal's gap on the k-mesh. They aren't statistical, and leave out the method's own error."}, "search": ["the learned potential PET-MAD, with D3's dispersion, relaxed 48 placings of 3 pairs of endings, and has a work of separation of 2.23 J/m² for this one", "InN ends, before relaxing and in one cell of its face, in InN, InN at 1.0 Å", "ZrPtGe ends, before relaxing and in one cell of its face, in Pt, Ge at 0.4 Å, Zr at 0.9 Å, Zr at 1.9 Å"], "other_endings": ["in the same DFT with ZrPtGe ending in Pt, Pt at 1.0 Å, Ge at 1.4 Å, Zr at 1.9 Å, which ranks 0.12 J/m² behind: electron barrier −0.56 eV, hole barrier 1.25 eV, dipole +0.07 eV and work of separation 2.07 J/m², with a bare work function of 4.71 eV for ZrPtGe and Zr–N nearest across (its joined cell's furthest atom, of Zr, moved 1.40 Å; less sure, for charge in r²SCAN's own bands, a negative barrier and a rearranged joined cell)", "in the same DFT with ZrPtGe ending in Ge, Zr at 0.5 Å, Zr at 1.5 Å, Ge at 2.0 Å, which ranks 0.19 J/m² behind: electron barrier −0.76 eV, hole barrier 1.45 eV, dipole −0.42 eV and work of separation 2.00 J/m², with a bare work function of 4.02 eV for ZrPtGe and Ge–N nearest across (its joined cell's furthest atom, of Zr, moved 1.38 Å; less sure, for charge in r²SCAN's own bands, a negative barrier and a rearranged joined cell)"], "bonding": "shortest distance across 1.97 Å (Ge–N, the film's atom first); contacts within 1.17 times their covalent radii and 0.7 Å of both atoms' shortest: Ge–N 1.2 per nm² at 1.97 Å, Zr–N 2.5 per nm² at 2.09–2.15 Å, Pt–N 2.5 per nm² at 2.18–2.21 Å, Pt–In 3.7 per nm² at 2.58–3.02 Å, Ge–In 2.5 per nm² at 2.67–2.75 Å, Zr–In 1.2 per nm² at 2.98 Å", "structure": {"cell_A": [[3.54, 5.723, 0.0], [-10.621, 5.723, 0.0], [0.0, 0.0, 48.0]], "symbols": "In N In N In N In N In N In N In N In N In N In N In N In N In N In N In N In N In N In N In N In N In N In N In N In N In N In N In N In N In N In N In N In N In N In N In N In N In N In N In N In N In N In N In N In N In N In N In N In N In N In N In N In N In N In N In N In N In N In N In N In N In N In N In N In N Pt Ge Zr Zr Ge Pt Pt Ge Zr Zr Ge Pt Pt Ge Zr Zr Ge Pt Pt Ge Zr Zr Ge Pt Pt Ge Zr Zr Ge Pt Pt Ge Zr Zr Ge Pt Pt Ge Zr Zr Ge Pt Pt Ge Zr Zr Ge Pt Pt Ge Zr Zr Ge Pt", "substrate_atoms": 128, "positions_from_the_learned_potential_A": [[-5.31, 5.55, 7.02], [-5.31, 9.26, 6.74], [-7.08, 8.6, 7.67], [-7.08, 6.45, 7.75], [-3.54, 5.71, 9.85], [-3.54, 9.28, 9.78], [-5.31, 8.61, 10.8], [-5.31, 6.44, 10.81], [-5.31, 5.73, 12.86], [-5.31, 9.29, 12.86], [-7.08, 8.6, 13.88], [-7.08, 6.43, 13.88], [-3.54, 5.73, 15.92], [-3.54, 9.29, 15.92], [-5.31, 8.6, 16.94], [-5.31, 6.43, 16.94], [-5.31, 5.73, 18.99], [-5.31, 9.29, 18.99], [-7.08, 8.6, 20.01], [-7.08, 6.43, 20.01], [-3.54, 5.73, 22.06], [-3.54, 9.29, 22.06], [-5.31, 8.6, 23.08], [-5.31, 6.43, 23.08], [-5.33, 5.72, 25.13], [-5.3, 9.31, 25.11], [-7.08, 8.6, 26.06], [-7.06, 6.43, 26.28], [-3.64, 5.62, 28.28], [-3.52, 9.26, 28.08], [-5.34, 8.79, 29.0], [-5.39, 5.68, 29.77], [-1.77, 5.55, 7.02], [-5.31, 3.54, 6.74], [-3.54, 8.6, 7.67], [-3.54, 6.45, 7.75], [-0.0, 5.71, 9.85], [-3.54, 3.56, 9.78], [-5.31, 2.89, 10.8], [-1.77, 6.44, 10.81], [-1.77, 5.73, 12.86], [-5.31, 3.57, 12.86], [-3.54, 8.6, 13.88], [-3.54, 6.43, 13.88], [-0.0, 5.73, 15.92], [-3.54, 3.57, 15.92], [-5.31, 2.87, 16.94], [-1.77, 6.43, 16.94], [-1.77, 5.73, 18.99], [-5.31, 3.57, 18.99], [-3.54, 8.6, 20.01], [-3.54, 6.43, 20.01], [-0.0, 5.73, 22.06], [-3.54, 3.57, 22.06], [-5.31, 2.87, 23.08], [-1.77, 6.43, 23.08], [-1.78, 5.76, 25.14], [-5.31, 3.56, 25.12], [-3.54, 8.54, 26.06], [-3.59, 6.39, 26.23], [0.05, 5.8, 28.23], [-3.5, 3.48, 28.14], [-1.77, 8.52, 29.11], [-1.83, 6.32, 29.17], [-8.85, 5.55, 7.02], [1.77, 3.54, 6.74], [-0.0, 2.88, 7.67], [-0.0, 0.72, 7.75], [-7.08, 5.71, 9.85], [-7.08, 9.28, 9.78], [1.77, 2.89, 10.8], [-8.85, 6.44, 10.81], [-8.85, 5.73, 12.86], [1.77, 3.57, 12.86], [0.0, 2.87, 13.88], [0.0, 0.7, 13.88], [-7.08, 5.73, 15.92], [-7.08, 9.29, 15.92], [1.77, 2.87, 16.94], [-8.85, 6.43, 16.94], [-8.85, 5.73, 18.99], [1.77, 3.57, 18.99], [0.0, 2.87, 20.01], [0.0, 0.7, 20.01], [-7.08, 5.73, 22.06], [-7.08, 9.29, 22.06], [1.77, 2.87, 23.08], [-8.85, 6.43, 23.08], [-8.83, 5.75, 25.14], [1.79, 3.59, 25.09], [0.0, 2.93, 26.05], [0.01, 0.76, 26.13], [-7.07, 5.7, 28.33], [-7.09, 9.46, 28.04], [-8.76, 8.72, 29.12], [-8.87, 6.47, 29.34], [1.77, 5.55, 7.02], [-1.77, 3.54, 6.74], [-3.54, 2.88, 7.67], [-0.0, 6.45, 7.75], [-7.08, 11.44, 9.85], [-0.0, 3.56, 9.78], [-1.77, 2.89, 10.8], [1.77, 6.44, 10.81], [1.77, 5.73, 12.86], [-1.77, 3.57, 12.86], [-3.54, 2.87, 13.88], [0.0, 6.43, 13.88], [-0.0, 0.01, 15.92], [-0.0, 3.57, 15.92], [-1.77, 2.87, 16.94], [1.77, 6.43, 16.94], [1.77, 5.73, 18.99], [-1.77, 3.57, 18.99], [-3.54, 2.87, 20.01], [0.0, 6.43, 20.01], [-0.0, 0.01, 22.06], [-0.0, 3.57, 22.06], [-1.77, 2.87, 23.08], [1.77, 6.43, 23.08], [1.78, 5.76, 25.11], [-1.78, 3.6, 25.1], [-3.52, 2.87, 26.09], [0.01, 6.43, 26.16], [-0.01, 0.18, 28.18], [0.09, 3.64, 28.05], [-1.64, 3.14, 29.25], [1.81, 6.57, 29.37], [-7.65, 4.67, 41.24], [-6.38, 6.91, 41.26], [-7.27, 9.43, 40.58], [-8.9, 6.65, 39.72], [-4.73, 9.69, 39.01], [-6.09, 7.49, 38.68], [-6.8, 10.12, 37.68], [-8.17, 7.9, 37.28], [-7.37, 5.33, 36.78], [-5.62, 8.18, 35.72], [-6.4, 10.77, 35.22], [-8.49, 7.25, 34.91], [-7.84, 4.63, 33.88], [-6.53, 6.81, 33.42], [-7.29, 9.47, 32.76], [-9.1, 6.55, 31.39], [-4.7, 9.68, 31.51], [-5.84, 7.43, 31.13], [-0.57, 0.85, 41.24], [0.7, 3.1, 41.26], [-0.19, 5.61, 40.58], [-1.82, 2.84, 39.72], [2.35, 5.87, 39.01], [0.99, 3.68, 38.68], [0.28, 6.31, 37.68], [-1.09, 4.09, 37.28], [-0.29, 1.52, 36.78], [1.48, 4.36, 35.75], [0.72, 6.95, 35.3], [-1.5, 3.44, 34.89], [-0.85, 0.69, 33.77], [0.57, 2.86, 33.58], [-0.17, 5.6, 33.06], [-2.0, 2.62, 32.16], [2.08, 5.67, 31.1], [0.53, 3.62, 31.28], [-4.11, 2.76, 41.24], [-2.84, 5.01, 41.26], [-3.73, 7.52, 40.58], [-5.36, 4.74, 39.72], [-1.19, 7.78, 39.01], [-2.55, 5.58, 38.68], [-3.26, 8.22, 37.68], [-4.63, 6.0, 37.28], [-3.83, 3.42, 36.78], [-2.08, 6.27, 35.75], [-2.87, 8.87, 35.28], [-5.02, 5.38, 34.86], [-4.31, 2.76, 33.96], [-2.96, 4.93, 33.42], [-3.61, 7.55, 32.93], [-5.48, 4.73, 31.69], [-1.15, 7.75, 31.58], [-2.08, 5.38, 31.12]], "relaxed_positions_A": [[-5.31, 5.55, 7.02], [-5.31, 9.26, 6.74], [-7.08, 8.6, 7.67], [-7.08, 6.45, 7.75], [-3.54, 5.71, 9.85], [-3.54, 9.28, 9.78], [-5.31, 8.61, 10.8], [-5.31, 6.44, 10.81], [-5.31, 5.73, 12.86], [-5.31, 9.29, 12.86], [-7.08, 8.6, 13.88], [-7.08, 6.43, 13.88], [-3.54, 5.73, 15.92], [-3.54, 9.29, 15.92], [-5.31, 8.6, 16.94], [-5.31, 6.43, 16.94], [-5.31, 5.73, 18.99], [-5.31, 9.29, 18.99], [-7.08, 8.6, 20.01], [-7.08, 6.43, 20.01], [-3.54, 5.73, 22.06], [-3.54, 9.29, 22.06], [-5.31, 8.6, 23.08], [-5.31, 6.43, 23.08], [-5.33, 5.73, 25.14], [-5.28, 9.31, 25.1], [-7.07, 8.62, 26.08], [-7.05, 6.45, 26.28], [-3.63, 5.61, 28.3], [-3.48, 9.3, 28.07], [-5.29, 8.76, 28.99], [-5.36, 5.57, 29.8], [-1.77, 5.55, 7.02], [-5.31, 3.54, 6.74], [-3.54, 8.6, 7.67], [-3.54, 6.45, 7.75], [-0.0, 5.71, 9.85], [-3.54, 3.56, 9.78], [-5.31, 2.89, 10.8], [-1.77, 6.44, 10.81], [-1.77, 5.73, 12.86], [-5.31, 3.57, 12.86], [-3.54, 8.6, 13.88], [-3.54, 6.43, 13.88], [0.0, 5.73, 15.92], [-3.54, 3.57, 15.92], [-5.31, 2.87, 16.94], [-1.77, 6.43, 16.94], [-1.77, 5.73, 18.99], [-5.31, 3.57, 18.99], [-3.54, 8.6, 20.01], [-3.54, 6.43, 20.01], [0.0, 5.73, 22.06], [-3.54, 3.57, 22.06], [-5.31, 2.87, 23.08], [-1.77, 6.43, 23.08], [-1.78, 5.76, 25.15], [-5.3, 3.56, 25.11], [-3.53, 8.56, 26.07], [-3.58, 6.39, 26.24], [0.06, 5.8, 28.24], [-3.48, 3.47, 28.14], [-1.75, 8.53, 29.11], [-1.81, 6.33, 29.15], [-8.85, 5.55, 7.02], [1.77, 3.54, 6.74], [0.0, 2.88, 7.67], [-0.0, 0.72, 7.75], [-7.08, 5.71, 9.85], [-7.08, 9.28, 9.78], [1.77, 2.89, 10.8], [-8.85, 6.44, 10.81], [-8.85, 5.73, 12.86], [1.77, 3.57, 12.86], [0.0, 2.87, 13.88], [0.0, 0.7, 13.88], [-7.08, 5.73, 15.92], [-7.08, 9.29, 15.92], [1.77, 2.87, 16.94], [-8.85, 6.43, 16.94], [-8.85, 5.73, 18.99], [1.77, 3.57, 18.99], [0.0, 2.87, 20.01], [0.0, 0.7, 20.01], [-7.08, 5.73, 22.06], [-7.08, 9.29, 22.06], [1.77, 2.87, 23.08], [-8.85, 6.43, 23.08], [-8.82, 5.76, 25.15], [1.8, 3.6, 25.08], [0.02, 2.93, 26.06], [0.03, 0.77, 26.14], [-7.03, 5.73, 28.35], [-7.05, 9.48, 28.05], [-8.73, 8.73, 29.11], [-8.83, 6.52, 29.36], [1.77, 5.55, 7.02], [-1.77, 3.54, 6.74], [-3.54, 2.88, 7.67], [-0.0, 6.45, 7.75], [-7.08, 11.44, 9.85], [-0.0, 3.56, 9.78], [-1.77, 2.89, 10.8], [1.77, 6.44, 10.81], [1.77, 5.73, 12.86], [-1.77, 3.57, 12.86], [-3.54, 2.87, 13.88], [0.0, 6.43, 13.88], [0.0, 0.01, 15.92], [0.0, 3.57, 15.92], [-1.77, 2.87, 16.94], [1.77, 6.43, 16.94], [1.77, 5.73, 18.99], [-1.77, 3.57, 18.99], [-3.54, 2.87, 20.01], [0.0, 6.43, 20.01], [0.0, 0.01, 22.06], [0.0, 3.57, 22.06], [-1.77, 2.87, 23.08], [1.77, 6.43, 23.08], [1.79, 5.76, 25.12], [-1.77, 3.6, 25.09], [-3.51, 2.87, 26.1], [0.03, 6.43, 26.16], [0.03, 0.19, 28.2], [0.09, 3.64, 28.06], [-1.63, 3.09, 29.26], [1.83, 6.54, 29.37], [-7.71, 4.65, 41.24], [-6.44, 6.9, 41.27], [-7.33, 9.41, 40.58], [-8.96, 6.64, 39.73], [-4.79, 9.68, 39.01], [-6.15, 7.48, 38.69], [-6.86, 10.11, 37.68], [-8.23, 7.89, 37.29], [-7.43, 5.32, 36.78], [-5.69, 8.15, 35.71], [-6.45, 10.75, 35.24], [-8.55, 7.26, 34.88], [-7.87, 4.62, 33.9], [-6.59, 6.82, 33.37], [-7.33, 9.46, 32.79], [-9.12, 6.51, 31.42], [-4.77, 9.65, 31.53], [-5.82, 7.32, 31.06], [-0.62, 0.84, 41.24], [0.64, 3.09, 41.27], [-0.25, 5.6, 40.58], [-1.88, 2.82, 39.73], [2.29, 5.86, 39.01], [0.93, 3.66, 38.69], [0.22, 6.29, 37.68], [-1.14, 4.08, 37.29], [-0.35, 1.5, 36.78], [1.42, 4.35, 35.76], [0.67, 6.94, 35.3], [-1.58, 3.48, 34.89], [-0.85, 0.7, 33.77], [0.51, 2.9, 33.59], [-0.2, 5.6, 33.04], [-2.04, 2.65, 32.18], [2.04, 5.66, 31.12], [0.56, 3.57, 31.28], [-4.17, 2.75, 41.24], [-2.9, 4.99, 41.27], [-3.79, 7.51, 40.58], [-5.42, 4.73, 39.73], [-1.25, 7.77, 39.01], [-2.61, 5.57, 38.69], [-3.32, 8.2, 37.68], [-4.68, 5.98, 37.29], [-3.89, 3.41, 36.78], [-2.15, 6.26, 35.75], [-2.92, 8.85, 35.29], [-5.09, 5.39, 34.84], [-4.33, 2.77, 33.96], [-3.01, 4.96, 33.39], [-3.69, 7.54, 32.96], [-5.56, 4.66, 31.74], [-1.2, 7.74, 31.6], [-2.06, 5.33, 31.08]], "largest_force_eV_per_A": 0.031}, "notes_on_the_results": {"warnings": ["r²SCAN all but closes InN's gap, so its edges are less sure.", "The Fermi level has reached r²SCAN's own conduction band, whose carriers hold it back, so the barriers are less sure. The edges are read just behind the relaxed atoms.", "A negative barrier's size isn't reliable, since the edges were corrected after the charge had settled, and the k-mesh misses the band's extremum. It means that there is little or no barrier, and that the other is about the gap."]}, "run_times": ["structure search with the learned potential PET-MAD and D3 (182 atoms): 380 s on 16 vCPUs (AMD EPYC).", "r²SCAN+rVV10 potentials and edges of a bulk crystal in our DFT code (4 atoms): 4 s on 16 vCPUs (AMD EPYC).", "HSE06 band edges of a bulk crystal in our DFT code (4 atoms): 6 s on 16 vCPUs (AMD EPYC).", "r²SCAN+rVV10 relaxation of a slab in our DFT code, 7 runs (54 to 182 atoms): 102 to 1,070 s each on 16 vCPUs (AMD EPYC, Intel Xeon).", "r²SCAN+rVV10 single point of a slab in our DFT code, 3 runs (182 atoms): 345 to 539 s each on 60 vCPUs (AMD EPYC, Intel Xeon).", "r²SCAN+rVV10 single point of a slab in our DFT code, 4 runs (54 to 128 atoms): 98 to 480 s each on 16 vCPUs (Intel Xeon)."]}